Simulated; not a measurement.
{"material": "P6₂22 TaGe₂(0001) on P6₃/mmc BaAgSb(0001)", "family": "metals on semiconductors and insulators", "design": {"substrate": "BaAgSb", "film": "TaGe2", "fit": 1}, "method": "One abrupt interface between two stoichiometric slabs in vacuum, at 0 K, with the film strained to the substrate. Indices are on the axes of each space group's standard setting. Each crystal was relaxed beforehand in r²SCAN+rVV10 in VASP. The learned potential PET-MAD ranked its faces and endings, and with D3 chose the arrangement, and but for magnetic metals and some other magnets set the film's thinning and inner displacements and each slab's far face, which DFT holds as they are. r²SCAN+rVV10 in our DFT code (PAW, 480 eV, dipole correction) relaxed up to 6 Å on each side of the interface, and the same atoms of each slab alone, for up to three pairs of endings. The values are those of the pair with the highest work of separation less the cost of its two cuts, which is the potential's less what the bare slabs gain in DFT. Band edges are those of the unstrained bulk crystals in HSE06, plus any spin–orbit shift from r²SCAN in VASP, lined up by the atoms' potentials in each slab's middle, and followed to the interface along any field there.", "check_against_measurements": {"summary": "The barriers were compared with published measurements on 249 pairs, whatever face was measured and with a pair's two barriers related by its measured gap, and were 0.45 eV off for electrons and 0.53 for holes (root mean square), with the largest misses on wide gaps. Their differences between two substrates under one metal beat predicting none, though for electrons only narrowly without the gaps of over 5 eV, but those between two metals on one substrate didn't: they were 0.44 eV off against 0.38, though 70% of those measured at 0.2 eV or more had the right sign. The works were compared with those of 62 pairs, mostly from liquid drops on ceramics or glass and then raised by 28% (the median by which the solid metals' calculated surface energies exceed their liquids' measured surface tensions), and were 0.76 J/m² too high on average, most of all on nitrides, SiC and diamond, and their differences were worse than predicting none (1.04 against 0.54 J/m²). The dipole is unchecked. Where two metals' barriers were calculated to differ by 0.65 eV or more, the measured difference was typically a third of that, so a ranking of metals is the calculation's, and may not hold in real contacts. The 25 electron barriers that were calculated at 0.6 eV or less, with 1.5 eV or more for holes, were 0.5 eV too low on average. About a fifth of the library was added after this comparison: most of its magnets, ordered alloys and semimetals, every crystal of over 24 atoms, and those with Pr, Nd or a noble gas. Eleven electron barriers with those metals, seven of them Cr's, were then 0.77 eV off, or 0.43 without Cr on BN, which was 2.2 eV too low. Three more were stopped unfinished.", "properties": {"electron barrier": {"bar": "missed, with an error in a change of substrate of 0.63 eV, against a bar of 0.40 and 1.31 for predicting no change", "least_change_taken_as_resolved": "0.65 eV"}, "hole barrier": {"bar": "missed, with an error in a change of substrate of 0.80 eV, against a bar of 0.40 and 1.71 for predicting no change", "least_change_taken_as_resolved": "0.8 eV"}}, "failed": {"a barrier's change between two metals on one substrate": "an error of 0.44 eV, against a bar of 0.40 and 0.38 for predicting no change", "work of separation": "an error in a change of 1.04 J/m², against a bar of 0.45 and 0.54 for predicting no change"}}, "known_limit": "Against measurements of liquid metals on crystals with a gap, this method's works of separation did worse than predicting no change. They are those of ideal, clean faces, and can be many times the measured ones, above all on diamond, SiC and nitrides.", "warnings": ["Nothing tests how far the two crystals would react in time, or whether this interface could be grown. Other faces, endings or oxygen contents can give very different values."], "caution": "Some of these results are doubtful; see the notes after them.", "substrate": {"formula": "BaAgSb", "space_group": "P6_3/mmc", "lattice_lengths_A": [4.844, 4.844, 9.208], "face": "(0001)", "cells_in_the_ending": 2, "outer_planes_before_relaxing": "Ba, Ag₂Sb₂ at 2.3 Å", "on_the_relaxed_bare_face": "each element's outermost atom lies at a depth of 0.0 Å for Ba, 1.7 Å for Sb and 1.8 Å for Ag", "hse06_gap_eV": 0.35, "r2scan_rvv10_gap_without_spin_orbit_coupling_eV": 0.26, "spin_orbit_coupling_included": true, "bare_ionisation_energy_eV": 1.09, "bare_electron_affinity_eV": 0.74}, "film": {"formula": "TaGe2", "space_group": "P6_222", "lattice_lengths_A": [4.948, 4.948, 6.731], "face": "(0001)", "cells_in_the_ending": 1, "outer_planes_before_relaxing": "TaGe₂, TaGe₂ at 2.2 Å", "on_the_relaxed_bare_face": "each element's outermost atom lies at a depth of 0.0 Å for Ge and 0.4 Å for Ta", "note": "The lattice lengths are the unstrained crystal's, and the bare levels the strained film's.", "bare_work_function_eV": 4.42}, "fit": "2 cells of TaGe₂(0001) on 2 of BaAgSb(0001), with [11-20] along [2-1-10], in 40.6 Å² and 66 atoms; the film is strained by −2.1% and −2.1% in the plane and +1.1% along its normal", "values": {"electron_barrier_eV": 0.79, "hole_barrier_eV": -0.43, "work_of_separation_J_per_m2": 0.78, "shortest_distance_across_A": 3.14, "interface_dipole_eV": 2.9}, "standard_errors": {"electron_barrier_eV": 0.43, "hole_barrier_eV": 0.43, "interface_dipole_eV": 0.43}, "definitions": {"electron_barrier_eV": "The substrate's conduction edge less the Fermi level.", "hole_barrier_eV": "The Fermi level less the substrate's valence edge.", "work_of_separation_J_per_m2": "The energy to part the interface into two relaxed slabs, with the film still strained.", "shortest_distance_across_A": "The shortest distance between an atom of the substrate and one of the film.", "interface_dipole_eV": "How far joining raises the film's levels against the substrate's, from where a common vacuum level puts them.", "standard_errors": "Rough allowances for tied endings, a field in a slab, charge in r²SCAN's bands or a semimetal's gap on the k-mesh. They aren't statistical, and leave out the method's own error."}, "search": ["the learned potential PET-MAD, with D3's dispersion, relaxed 32 placings, and has a work of separation of 0.79 J/m² for this one", "BaAgSb(0001) is made neutral by a partly filled outer plane, and ends, before relaxing and in 2 cells of its face, in Ba, Ag₂Sb₂ at 2.3 Å", "TaGe₂ ends, before relaxing and in one cell of its face, in TaGe₂, TaGe₂ at 2.2 Å", "TaGe₂ is chiral, and the search may have laid it in either hand"], "other_endings": [], "bonding": "shortest distance across 3.14 Å (Ge–Ba, the film's atom first); contacts within 1.17 times their covalent radii and 0.7 Å of both atoms' shortest: Ge–Ba 9.8 per nm² at 3.14–3.78 Å", "structure": {"cell_A": [[-2.422, 4.195, 0.0], [-7.266, -4.195, 0.0], [0.0, 0.0, 50.4]], "symbols": "Ba Ag Sb Ag Sb Ba Ba Ag Sb Ag Sb Ba Ba Ag Sb Ag Sb Ba Ba Ag Sb Ag Sb Ba Ba Ag Sb Ag Sb Ba Ta Ge Ge Ta Ge Ge Ta Ge Ge Ta Ge Ge Ta Ge Ge Ta Ge Ge Ta Ge Ge Ta Ge Ge Ta Ge Ge Ta Ge Ge Ta Ge Ge Ta Ge Ge", "substrate_atoms": 30, "positions_from_the_learned_potential_A": [[-0.12, -0.07, 6.84], [-2.47, 1.37, 8.91], [-2.41, -1.39, 8.87], [-4.78, -2.76, 8.67], [-7.26, -1.4, 8.63], [-7.24, -4.18, 11.09], [-4.87, -0.01, 11.03], [-4.84, 2.8, 13.38], [-2.42, 1.4, 13.38], [-7.27, -1.4, 13.38], [-4.84, -2.8, 13.38], [0.0, 0.0, 15.68], [-4.84, 0.0, 15.68], [-2.42, 1.4, 17.98], [-4.84, 2.8, 17.98], [-4.84, -2.8, 17.98], [-7.27, -1.4, 17.98], [0.0, 0.0, 20.28], [-4.84, 0.0, 20.28], [-4.84, 2.8, 22.58], [-2.42, 1.4, 22.58], [-7.27, -1.4, 22.58], [-4.84, -2.8, 22.58], [-0.02, -0.01, 24.99], [-4.84, 0.01, 24.93], [-2.38, 1.44, 27.31], [-2.43, -1.38, 27.18], [-4.89, -2.81, 27.16], [-7.28, -1.4, 27.17], [-4.89, 0.01, 29.26], [-5.46, -1.17, 43.3], [-5.5, 1.63, 43.56], [-7.86, 0.23, 43.55], [-6.68, 0.93, 41.16], [-4.23, -0.43, 41.18], [-6.71, -1.91, 41.19], [-3.04, -1.17, 38.92], [-5.44, 0.25, 38.92], [-5.49, -2.58, 38.92], [-5.47, -1.17, 36.68], [-5.44, 1.63, 36.65], [-7.92, 0.22, 36.66], [-6.7, 0.93, 34.43], [-4.27, -0.46, 34.44], [-6.63, -1.94, 34.39], [-3.02, -1.2, 32.33], [-5.48, 0.2, 32.25], [-5.42, -2.62, 31.77], [-3.04, 3.03, 43.3], [-7.92, -2.56, 43.56], [-3.02, 0.23, 43.55], [-1.83, 0.93, 41.16], [-9.07, -0.43, 41.18], [-4.29, 2.28, 41.19], [-7.89, -1.17, 38.92], [-0.6, 0.25, 38.92], [-3.07, 1.61, 38.92], [-3.04, 3.03, 36.67], [-7.86, -2.57, 36.63], [-3.06, 0.24, 36.66], [-1.84, 0.91, 34.38], [-9.12, -0.45, 34.39], [-4.2, 2.27, 34.42], [-7.86, -1.19, 32.27], [-0.62, 0.19, 32.04], [-3.0, 1.6, 31.89]], "relaxed_positions_A": [[-0.12, -0.07, 6.84], [-2.47, 1.37, 8.91], [-2.41, -1.39, 8.87], [-4.78, -2.76, 8.67], [-7.26, -1.4, 8.63], [-7.24, -4.18, 11.09], [-4.87, -0.01, 11.03], [-4.84, 2.8, 13.38], [-2.42, 1.4, 13.38], [-7.27, -1.4, 13.38], [-4.84, -2.8, 13.38], [0.0, 0.0, 15.68], [-4.84, 0.0, 15.68], [-2.42, 1.4, 17.98], [-4.84, 2.8, 17.98], [-4.84, -2.8, 17.98], [-7.27, -1.4, 17.98], [0.0, 0.0, 20.28], [-4.84, 0.0, 20.28], [-4.84, 2.8, 22.58], [-2.42, 1.4, 22.58], [-7.27, -1.4, 22.58], [-4.84, -2.8, 22.58], [0.0, 0.0, 24.94], [-4.84, 0.0, 24.87], [-2.37, 1.43, 27.3], [-2.41, -1.38, 27.19], [-4.86, -2.8, 27.19], [-7.27, -1.39, 27.26], [-4.84, 0.02, 29.37], [-5.48, -1.24, 43.56], [-5.52, 1.57, 43.82], [-7.88, 0.16, 43.81], [-6.69, 0.86, 41.42], [-4.24, -0.5, 41.44], [-6.72, -1.98, 41.45], [-3.06, -1.24, 39.18], [-5.46, 0.18, 39.18], [-5.51, -2.65, 39.18], [-5.5, -1.23, 36.93], [-5.45, 1.56, 36.88], [-7.95, 0.17, 36.87], [-6.71, 0.89, 34.65], [-4.29, -0.52, 34.67], [-6.66, -2.01, 34.56], [-3.0, -1.25, 32.57], [-5.43, 0.04, 32.45], [-5.03, -2.86, 31.76], [-3.06, 2.96, 43.56], [-7.94, -2.63, 43.82], [-3.04, 0.16, 43.81], [-1.85, 0.86, 41.42], [-9.09, -0.5, 41.44], [-4.3, 2.21, 41.45], [-7.9, -1.24, 39.18], [-0.62, 0.18, 39.18], [-3.09, 1.55, 39.18], [-3.06, 2.97, 36.94], [-7.87, -2.63, 36.85], [-3.09, 0.17, 36.91], [-1.88, 0.83, 34.65], [-9.14, -0.48, 34.56], [-4.19, 2.19, 34.64], [-7.9, -1.25, 32.47], [-0.67, 0.16, 32.17], [-2.89, 1.48, 32.05]], "largest_force_eV_per_A": 0.077}, "notes_on_the_results": {"warnings": ["BaAgSb's bare levels, and so the dipole, are those of its partly filled plane, and may be far from a real surface's. So may the line-up, where the crystals hardly bond.", "The Fermi level has reached r²SCAN's own valence band, whose carriers hold it back, so the barriers are less sure. The edges are read just behind the relaxed atoms.", "A negative barrier's size isn't reliable, since the edges were corrected after the charge had settled, and the k-mesh misses the band's extremum. It means that there is little or no barrier, and that the other is about the gap."]}, "run_times": ["structure search with the learned potential PET-MAD and D3 (66 atoms): 92 s on 16 vCPUs (AMD EPYC).", "r²SCAN+rVV10 potentials and edges of a bulk crystal in our DFT code (6 atoms): 6 s on 16 vCPUs (AMD EPYC).", "HSE06 band edges of a bulk crystal in our DFT code (6 atoms): 11 s on 16 vCPUs (AMD EPYC).", "r²SCAN+rVV10 relaxation of a slab in our DFT code, 3 runs (30 to 66 atoms): 36 to 491 s each on 16 vCPUs (AMD EPYC, Intel Xeon).", "r²SCAN+rVV10 single point of a slab in our DFT code, 3 runs (30 to 66 atoms): 49 to 297 s each on 16 vCPUs (Intel Xeon)."]}